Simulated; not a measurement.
{"step": "AlH2(Cp)* → AlH2* + (Cp)*", "abbreviations": {"Cp": "cyclopentadienyl, C5H5"}, "face": "Al₃Ti(110)", "method": "r²SCAN+rVV10 single points in two plane-wave PAW programs, our DFT code and VASP 6.6.1 (at 600 eV, mostly on its GW or hard potentials, with real-space projectors and from a rough start in RPBE), on a saddle and the minima on its two sides, as rev-vdW-DF2 made them from a learned potential's path. They share the slab of 84 atoms, the k-mesh and the smearing. Both values are without spin, so that they can be compared. rev-vdW-DF2 found no moment at the saddle, though r²SCAN may have a lower, magnetic state. The minima needn't be the lowest states of the reactants and products, and a star marks what is adsorbed. This tests the programs, and says nothing of the functional's own error.", "bonded": {"before": "Al to 4 Al and 1 Ti; H to 1 Al (×2)", "top": "Al to 3 Al and 1 Ti; H to 1 Al", "after": "Al to 4 Al and 1 Ti; C to 1 Al (×2); H to 1 Al"}, "top_above_the_minimum_before_it_eV": {"our DFT code": 0.872, "VASP": 0.881, "difference": "0.009 eV, 1.0% of their mean size"}, "top_above_the_minimum_after_it_eV": {"our DFT code": 0.267, "VASP": 0.274, "difference": "0.007 eV, 2.6% of their mean size"}, "run_times": ["r²SCAN+rVV10 single point on a slab in our DFT code, with a search for lower electronic states, 3 runs (97 atoms): 102 to 167 s each on 16 vCPUs (AMD EPYC, Intel Xeon)."]}